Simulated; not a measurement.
{"material": "Fm-3m NaF(100) on Amm2 BaTiO₃(100)", "family": "junctions of semiconductors and insulators", "design": {"substrate": "BaTiO3 Amm2", "film": "NaF", "fit": 1}, "method": "One abrupt interface between two stoichiometric slabs in vacuum, at 0 K, with the film strained to the substrate. Indices are on the axes of each space group's standard setting. Each crystal was relaxed beforehand in r²SCAN+rVV10 in VASP. The learned potential PET-MAD ranked its faces and endings, and with D3 chose the arrangement, and but for magnetic metals and some other magnets set the film's thinning and inner displacements and each slab's far face, which DFT holds as they are. r²SCAN+rVV10 in our DFT code (PAW, 480 eV, dipole correction) relaxed up to 6 Å on each side of the interface, and the same atoms of each slab alone, for up to three pairs of endings. The values are those of the pair with the highest work of separation less the cost of its two cuts, which is the potential's less what the bare slabs gain in DFT. Band edges are those of the unstrained bulk crystals in HSE06, plus any spin–orbit shift from r²SCAN in VASP, lined up by the atoms' potentials in each slab's middle, and followed to the interface along any field there.", "check_against_measurements": {"summary": "The valence offsets were compared with published measurements on 103 pairs, whatever face was measured, and the conduction offsets on 40, many of them derived from measured gaps. They were 0.91 and 0.93 eV off (root mean square). Half of the valence offsets were within 0.38 eV, but 19 missed by over 1 eV, and the worst by 3.9 eV. Sorted afterwards, those with a face that is said to be made neutral by a partly filled plane, or with a warning of a field, did no better than predicting no change, and those with a gap of over 6 eV were about 1.2 eV off. The work and the dipole are unchecked. About a fifth of the library was added after this comparison: most of its magnets, ordered alloys and semimetals, every crystal of over 24 atoms, and those with Pr, Nd or a noble gas.", "properties": {"valence offset": {"bar": "missed, with a mean error in a change of 0.92 eV, against a bar of 0.35 and 1.76 for predicting no change", "least_change_taken_as_resolved": "0.95 eV"}, "conduction offset": {"bar": "missed, with a mean error in a change of 0.70 eV, against a bar of 0.35 and 1.42 for predicting no change", "least_change_taken_as_resolved": "0.95 eV"}}}, "known_limit": "Our DFT code often warns that a k-mesh, which is shifted off Γ, lacks the crystal's symmetry. For 107 bulk crystals with that warning, the HSE06 gaps were within 0.1 eV of VASP's. Its effect on the slabs is untested.", "warnings": ["Nothing tests how far the two crystals would react in time, or whether this interface could be grown. Other faces, endings or oxygen contents can give very different values."], "substrate": {"formula": "BaTiO3", "space_group": "Amm2", "lattice_lengths_A": [3.972, 5.668, 5.683], "face": "(100)", "cells_in_the_ending": 1, "outer_planes_before_relaxing": "TiO₂, BaO at 2.0 Å", "on_the_relaxed_bare_face": "each element's outermost atom lies at a depth of 0.0 Å for O, 0.1 Å for Ti and 1.9 Å for Ba", "hse06_gap_eV": 3.52, "r2scan_rvv10_gap_without_spin_orbit_coupling_eV": 2.44, "spin_orbit_coupling_included": true, "bare_ionisation_energy_eV": 7.51, "bare_electron_affinity_eV": 4.0}, "film": {"formula": "NaF", "space_group": "Fm-3m", "lattice_lengths_A": [4.546, 4.546, 4.546], "face": "(100)", "cells_in_the_ending": 1, "outer_planes_before_relaxing": "NaF, NaF at 2.3 Å", "on_the_relaxed_bare_face": "each element's outermost atom lies at a depth of 0.0 Å for F and 0.0 Å for Na", "note": "The lattice lengths are the unstrained crystal's, and the bare levels the strained film's.", "hse06_gap_eV": 8.84, "r2scan_rvv10_gap_without_spin_orbit_coupling_eV": 7.39, "spin_orbit_coupling_included": false, "bare_ionisation_energy_eV": 8.31, "bare_electron_affinity_eV": -0.52}, "fit": "8 cells of NaF(100) on 5 of BaTiO₃(100), with [010] along [031], in 80.5 Å² and 253 atoms; the film is strained by −1.2% and −1.4% in the plane and +0.7% along its normal", "values": {"valence_offset_eV": -2.22, "conduction_offset_eV": 3.1, "work_of_separation_J_per_m2": 0.7, "shortest_distance_across_A": 2.09, "interface_dipole_eV": -1.42, "alignment": "straddling (type I), with the lower conduction edge in BaTiO₃ and the higher valence edge in BaTiO₃"}, "standard_errors": {}, "definitions": {"valence_offset_eV": "The film's valence edge less the substrate's.", "conduction_offset_eV": "The film's conduction edge less the substrate's.", "work_of_separation_J_per_m2": "The energy to part the interface into two relaxed slabs, with the film still strained.", "shortest_distance_across_A": "The shortest distance between an atom of the substrate and one of the film.", "interface_dipole_eV": "How far joining raises the film's levels against the substrate's, from where a common vacuum level puts them."}, "search": ["the learned potential PET-MAD, with D3's dispersion, relaxed 32 placings of 2 pairs of endings, and has a work of separation of 0.89 J/m² for this one", "BaTiO₃ ends, before relaxing and in one cell of its face, in TiO₂, BaO at 2.0 Å", "NaF ends, before relaxing and in one cell of its face, in NaF, NaF at 2.3 Å"], "other_endings": ["in the same DFT with BaTiO₃ ending in BaO, TiO₂ at 2.0 Å, which ranks 0.34 J/m² behind: valence offset −4.30 eV, conduction offset +1.02 eV, dipole +0.11 eV and work of separation 0.36 J/m², with a bare ionisation energy of 3.91 eV for BaTiO₃ and Na–O nearest across (its joined cell's furthest atom, of Na, moved 0.47 Å)"], "bonding": "shortest distance across 2.09 Å (F–Ti, the film's atom first); contacts within 1.17 times their covalent radii and 0.7 Å of both atoms' shortest: F–Ti 5.0 per nm² at 2.09–2.12 Å, Na–O 13.7 per nm² at 2.45–2.70 Å, Na–Ti 1.2 per nm² at 3.09 Å", "structure": {"cell_A": [[-8.016, 4.013, 0.0], [-4.035, -8.027, 0.0], [0.0, 0.0, 50.4]], "symbols": "Ba O Ti O O Ba O Ti O O Ba O Ti O O Ba O Ti O O Ba O Ti O O Ba O Ti O O Ba O Ti O O Ba O Ti O O Ba O Ti O O Ba O Ti O O Ba O Ti O O Ba O Ti O O Ba O Ti O O Ba O Ti O O Ba O Ti O O Ba O Ti O O Ba O Ti O O Ba O Ti O O Ba O Ti O O Ba O Ti O O Ba O Ti O O Ba O Ti O O Ba O Ti O O Ba O Ti O O Ba O Ti O O Na F Na F Na F Na F Na F Na F Na F Na F Na F Na F Na F Na F Na F Na F Na F Na F Na F Na F Na F Na F Na F Na F Na F Na F Na F Na F Na F Na F Na F Na F Na F Na F Na F Na F Na F Na F Na F Na F Na F Na F Na F Na F Na F Na F Na F Na F Na F Na F Na F Na F Na F Na F Na F Na F Na F Na F Na F Na F Na F Na F Na F Na F Na F Na F", "substrate_atoms": 125, "positions_from_the_learned_potential_A": [[-8.03, -4.02, 7.0], [-5.97, -1.95, 6.96], [-6.05, -2.04, 8.85], [-5.99, -3.95, 8.86], [-7.97, -1.97, 8.86], [-8.03, -4.01, 10.9], [-5.97, -1.95, 10.89], [-6.07, -2.05, 12.86], [-5.98, -3.93, 12.86], [-7.95, -1.96, 12.86], [-8.03, -4.01, 14.85], [-5.97, -1.95, 14.85], [-6.07, -2.05, 16.83], [-5.98, -3.93, 16.83], [-7.95, -1.96, 16.83], [-8.03, -4.01, 18.82], [-5.97, -1.95, 18.82], [-6.07, -2.07, 20.81], [-5.97, -3.92, 20.8], [-7.92, -1.96, 20.81], [-8.04, -4.01, 22.87], [-5.89, -1.94, 22.78], [-6.04, -2.05, 24.73], [-5.96, -3.87, 24.83], [-7.84, -1.92, 24.67], [-8.02, -0.0, 7.0], [-5.96, 2.06, 6.96], [-6.04, 1.97, 8.85], [-5.98, 0.07, 8.86], [-7.96, 2.05, 8.86], [-8.02, 0.0, 10.9], [-5.96, 2.06, 10.89], [-6.06, 1.97, 12.86], [-5.97, 0.08, 12.86], [-7.94, 2.06, 12.86], [-8.02, 0.01, 14.85], [-5.96, 2.06, 14.85], [-6.06, 1.97, 16.83], [-5.97, 0.08, 16.83], [-7.94, 2.06, 16.83], [-8.02, 0.01, 18.82], [-5.96, 2.06, 18.82], [-6.08, 1.96, 20.8], [-5.96, 0.11, 20.81], [-7.93, 2.07, 20.8], [-8.01, -0.02, 22.79], [-5.98, 2.13, 22.78], [-6.2, 2.01, 24.71], [-5.97, 0.22, 24.72], [-8.02, 2.07, 24.68], [-4.02, -4.02, 7.0], [-1.96, -1.95, 6.96], [-2.04, -2.04, 8.85], [-9.99, 0.07, 8.86], [-3.95, -1.97, 8.86], [-4.02, -4.01, 10.9], [-1.96, -1.95, 10.89], [-2.05, -2.05, 12.86], [-9.98, 0.08, 12.86], [-3.94, -1.96, 12.86], [-4.02, -4.01, 14.85], [-1.96, -1.95, 14.85], [-2.05, -2.05, 16.83], [-9.98, 0.08, 16.83], [-3.94, -1.96, 16.83], [-4.02, -4.01, 18.82], [-1.96, -1.95, 18.82], [-2.08, -2.07, 20.8], [-9.98, 0.09, 20.81], [-3.92, -1.95, 20.78], [-4.01, -4.02, 22.84], [-2.0, -1.94, 22.78], [-2.06, -2.18, 24.72], [-9.94, 0.03, 24.64], [-3.87, -1.94, 24.85], [-4.01, -0.0, 7.0], [-5.98, -5.96, 6.96], [-6.06, -6.05, 8.85], [-1.97, 0.07, 8.86], [-7.98, -5.98, 8.86], [-4.01, 0.0, 10.9], [-5.98, -5.96, 10.89], [-6.08, -6.06, 12.86], [-1.96, 0.08, 12.86], [-7.96, -5.97, 12.86], [-4.01, 0.01, 14.85], [-5.98, -5.97, 14.85], [-6.08, -6.06, 16.83], [-1.96, 0.08, 16.83], [-7.96, -5.97, 16.83], [-4.01, 0.01, 18.82], [-5.98, -5.97, 18.82], [-6.1, -6.07, 20.76], [-1.96, 0.11, 20.8], [-7.94, -5.96, 20.81], [-4.01, 0.01, 22.88], [-5.96, -5.95, 22.78], [-6.1, -6.06, 24.63], [-1.86, 0.19, 24.83], [-7.89, -5.96, 24.8], [-8.01, 4.01, 7.0], [-9.98, -1.95, 6.96], [-10.07, -2.04, 8.85], [-10.0, -3.95, 8.86], [-3.96, -5.98, 8.86], [-12.04, -4.01, 10.9], [-9.98, -1.95, 10.89], [-10.08, -2.05, 12.86], [-10.0, -3.93, 12.86], [-3.95, -5.97, 12.86], [-12.05, -4.01, 14.85], [-9.98, -1.95, 14.85], [-10.08, -2.05, 16.83], [-10.0, -3.93, 16.83], [-3.95, -5.97, 16.83], [-12.05, -4.01, 18.82], [-9.98, -1.95, 18.82], [-10.1, -2.08, 20.8], [-9.99, -3.92, 20.78], [-3.93, -5.97, 20.8], [-4.06, -8.02, 22.84], [-9.98, -2.02, 22.79], [-10.07, -2.09, 24.73], [-9.99, -3.94, 24.84], [-3.84, -5.89, 24.84], [-4.93, -3.98, 43.4], [-5.94, -5.98, 43.44], [-3.92, -1.96, 41.12], [-4.92, -3.97, 41.11], [-4.93, -3.97, 38.82], [-6.93, -2.97, 38.82], [-5.94, -5.98, 36.53], [-4.93, -3.97, 36.53], [-4.93, -3.97, 34.24], [-2.93, -4.98, 34.24], [-5.94, -5.99, 32.04], [-4.94, -3.96, 31.97], [-4.96, -3.96, 29.75], [-5.94, -5.99, 29.85], [-5.93, -6.01, 27.7], [-5.03, -3.95, 27.59], [-8.94, -1.97, 43.4], [-9.95, -3.97, 43.44], [-7.92, 0.04, 41.12], [-8.93, -1.96, 41.11], [-8.94, -1.97, 38.82], [-2.93, -4.98, 38.82], [-9.95, -3.97, 36.53], [-8.94, -1.97, 36.53], [-8.94, -1.97, 34.24], [-6.93, -2.97, 34.24], [-9.95, -3.98, 31.94], [-8.94, -1.94, 31.89], [-8.98, -1.92, 29.59], [-9.94, -3.97, 29.6], [-9.93, -3.98, 27.3], [-9.41, -1.88, 26.7], [-1.92, -2.97, 43.4], [-2.92, -4.98, 43.44], [-0.9, -0.96, 41.12], [-1.91, -2.97, 41.11], [-1.92, -2.97, 38.82], [-3.92, -1.97, 38.82], [-2.93, -4.98, 36.53], [-1.92, -2.97, 36.53], [-1.92, -2.97, 34.24], [-7.93, 0.04, 34.24], [-2.93, -4.95, 31.94], [-1.89, -2.97, 31.88], [-1.87, -2.92, 29.53], [-2.9, -4.9, 29.58], [-3.2, -4.85, 27.18], [-1.84, -2.56, 26.79], [-2.91, 0.04, 43.4], [-3.92, -1.97, 43.44], [-5.93, -5.98, 41.12], [-2.91, 0.04, 41.11], [-2.91, 0.04, 38.82], [-4.92, 1.04, 38.82], [-3.92, -1.97, 36.53], [-2.91, 0.04, 36.53], [-2.91, 0.04, 34.24], [-0.91, -0.96, 34.24], [-3.92, -1.97, 31.94], [-2.91, 0.02, 31.97], [-2.89, 0.01, 29.72], [-3.93, -1.98, 29.6], [-3.94, -1.96, 27.3], [-2.83, -0.0, 27.56], [-5.92, -0.97, 43.4], [-6.93, -2.97, 43.44], [-4.91, 1.05, 41.12], [-5.92, -0.96, 41.11], [-5.93, -0.96, 38.82], [-7.93, 0.04, 38.82], [-6.93, -2.97, 36.53], [-5.93, -0.96, 36.53], [-5.93, -0.96, 34.24], [-3.92, -1.97, 34.24], [-6.96, -2.97, 31.94], [-5.95, -0.97, 31.89], [-5.97, -0.99, 29.58], [-7.02, -2.95, 29.59], [-7.05, -3.24, 27.23], [-6.01, -1.43, 26.71], [-6.92, 2.04, 43.4], [-7.93, 0.04, 43.44], [-9.94, -3.97, 41.12], [-6.91, 2.05, 41.11], [-6.92, 2.05, 38.82], [-0.91, -0.96, 38.82], [-7.93, 0.04, 36.53], [-6.92, 2.05, 36.53], [-6.92, 2.05, 34.24], [-4.92, 1.04, 34.24], [-7.93, 0.05, 31.96], [-6.92, 2.02, 31.87], [-6.89, 2.0, 29.51], [-7.93, 0.02, 29.1], [-7.95, 0.0, 26.54], [-6.53, 2.0, 26.79], [-3.93, -6.99, 43.4], [-0.91, -0.96, 43.44], [-2.92, -4.97, 41.12], [-3.93, -6.98, 41.11], [-3.93, -6.98, 38.82], [-5.94, -5.98, 38.82], [-0.91, -0.96, 36.53], [-3.93, -6.98, 36.53], [-3.93, -6.98, 34.24], [-9.95, -3.97, 34.24], [-0.89, -0.96, 31.93], [-3.91, -6.98, 31.97], [-3.91, -6.97, 29.74], [-0.83, -0.99, 29.59], [-0.79, -0.67, 27.01], [-3.89, -6.9, 27.57], [-7.94, -4.98, 43.4], [-4.92, 1.04, 43.44], [-6.93, -2.97, 41.12], [-7.94, -4.97, 41.11], [-7.94, -4.98, 38.82], [-9.95, -3.97, 38.82], [-4.92, 1.04, 36.53], [-7.94, -4.98, 36.53], [-7.94, -4.98, 34.24], [-5.94, -5.98, 34.24], [-4.92, 1.02, 31.93], [-7.96, -4.98, 31.97], [-7.97, -5.03, 29.74], [-4.94, 0.96, 29.6], [-4.63, 0.93, 26.97], [-7.97, -5.09, 27.56]], "relaxed_positions_A": [[-8.03, -4.02, 7.0], [-5.97, -1.95, 6.96], [-6.05, -2.04, 8.85], [-5.99, -3.95, 8.86], [-7.97, -1.97, 8.86], [-8.03, -4.01, 10.9], [-5.97, -1.95, 10.89], [-6.07, -2.05, 12.86], [-5.98, -3.93, 12.86], [-7.95, -1.96, 12.86], [-8.03, -4.01, 14.85], [-5.97, -1.95, 14.85], [-6.07, -2.05, 16.83], [-5.98, -3.93, 16.83], [-7.95, -1.96, 16.83], [-8.03, -4.01, 18.82], [-5.97, -1.95, 18.82], [-6.06, -2.07, 20.8], [-5.97, -3.93, 20.8], [-7.92, -1.96, 20.81], [-8.03, -4.0, 22.87], [-5.89, -1.94, 22.79], [-6.04, -2.04, 24.72], [-5.96, -3.87, 24.83], [-7.84, -1.91, 24.68], [-8.02, -0.0, 7.0], [-5.96, 2.06, 6.96], [-6.04, 1.97, 8.85], [-5.98, 0.07, 8.86], [-7.96, 2.05, 8.86], [-8.02, 0.0, 10.9], [-5.96, 2.06, 10.89], [-6.06, 1.97, 12.86], [-5.97, 0.08, 12.86], [-7.94, 2.06, 12.86], [-8.02, 0.01, 14.85], [-5.96, 2.06, 14.85], [-6.06, 1.97, 16.83], [-5.97, 0.08, 16.83], [-7.94, 2.06, 16.83], [-8.02, 0.01, 18.82], [-5.96, 2.06, 18.82], [-6.08, 1.96, 20.8], [-5.96, 0.11, 20.81], [-7.94, 2.07, 20.8], [-8.0, -0.02, 22.78], [-5.99, 2.13, 22.79], [-6.19, 2.02, 24.71], [-5.97, 0.23, 24.72], [-8.03, 2.07, 24.69], [-4.02, -4.02, 7.0], [-1.96, -1.95, 6.96], [-2.04, -2.04, 8.85], [-9.99, 0.07, 8.86], [-3.95, -1.97, 8.86], [-4.02, -4.01, 10.9], [-1.96, -1.95, 10.89], [-2.05, -2.05, 12.86], [-9.98, 0.08, 12.86], [-3.94, -1.96, 12.86], [-4.02, -4.01, 14.85], [-1.96, -1.95, 14.85], [-2.05, -2.05, 16.83], [-9.98, 0.08, 16.83], [-3.94, -1.96, 16.83], [-4.02, -4.01, 18.82], [-1.96, -1.95, 18.82], [-2.08, -2.06, 20.8], [-9.98, 0.09, 20.81], [-3.93, -1.95, 20.78], [-4.01, -4.02, 22.84], [-2.0, -1.95, 22.79], [-2.06, -2.18, 24.71], [-9.93, 0.03, 24.65], [-3.87, -1.93, 24.85], [-4.01, -0.0, 7.0], [-5.98, -5.96, 6.96], [-6.06, -6.05, 8.85], [-1.97, 0.07, 8.86], [-7.98, -5.98, 8.86], [-4.01, 0.0, 10.9], [-5.98, -5.96, 10.89], [-6.08, -6.06, 12.86], [-1.96, 0.08, 12.86], [-7.96, -5.97, 12.86], [-4.01, 0.01, 14.85], [-5.98, -5.97, 14.85], [-6.08, -6.06, 16.83], [-1.96, 0.08, 16.83], [-7.96, -5.97, 16.83], [-4.01, 0.01, 18.82], [-5.98, -5.97, 18.82], [-6.1, -6.07, 20.75], [-1.96, 0.1, 20.8], [-7.94, -5.96, 20.81], [-4.01, 0.02, 22.88], [-5.96, -5.95, 22.79], [-6.09, -6.05, 24.62], [-1.85, 0.19, 24.84], [-7.88, -5.96, 24.8], [-8.01, 4.01, 7.0], [-9.98, -1.95, 6.96], [-10.07, -2.04, 8.85], [-10.0, -3.95, 8.86], [-3.96, -5.98, 8.86], [-12.04, -4.01, 10.9], [-9.98, -1.95, 10.89], [-10.08, -2.05, 12.86], [-10.0, -3.93, 12.86], [-3.95, -5.97, 12.86], [-12.05, -4.01, 14.85], [-9.98, -1.95, 14.85], [-10.08, -2.05, 16.83], [-10.0, -3.93, 16.83], [-3.95, -5.97, 16.83], [-12.05, -4.01, 18.82], [-9.98, -1.95, 18.82], [-10.09, -2.08, 20.8], [-9.99, -3.92, 20.78], [-3.94, -5.97, 20.8], [-4.06, -8.01, 22.83], [-9.98, -2.02, 22.79], [-10.06, -2.09, 24.73], [-9.99, -3.94, 24.84], [-3.84, -5.89, 24.84], [-4.93, -3.98, 43.42], [-5.94, -5.98, 43.46], [-3.92, -1.96, 41.14], [-4.92, -3.97, 41.13], [-4.93, -3.98, 38.84], [-6.93, -2.97, 38.84], [-5.94, -5.98, 36.55], [-4.93, -3.98, 36.55], [-4.93, -3.98, 34.26], [-2.93, -4.98, 34.26], [-5.94, -5.99, 32.04], [-4.94, -3.96, 32.0], [-4.96, -3.95, 29.76], [-5.94, -5.98, 29.86], [-5.93, -6.01, 27.71], [-5.04, -3.96, 27.61], [-8.94, -1.97, 43.42], [-9.95, -3.98, 43.46], [-7.92, 0.04, 41.14], [-8.93, -1.96, 41.13], [-8.94, -1.97, 38.84], [-2.93, -4.98, 38.84], [-9.95, -3.98, 36.55], [-8.94, -1.97, 36.55], [-8.94, -1.97, 34.26], [-6.93, -2.97, 34.26], [-9.95, -3.98, 31.94], [-8.95, -1.95, 31.92], [-8.98, -1.93, 29.6], [-9.94, -3.97, 29.63], [-9.93, -3.98, 27.3], [-9.4, -1.88, 26.71], [-1.92, -2.97, 43.42], [-2.92, -4.98, 43.46], [-0.9, -0.96, 41.14], [-1.91, -2.97, 41.13], [-1.92, -2.97, 38.84], [-3.92, -1.97, 38.84], [-2.93, -4.98, 36.55], [-1.92, -2.97, 36.55], [-1.92, -2.97, 34.26], [-7.93, 0.04, 34.26], [-2.93, -4.95, 31.94], [-1.9, -2.97, 31.91], [-1.88, -2.92, 29.53], [-2.9, -4.9, 29.61], [-3.21, -4.86, 27.15], [-1.84, -2.55, 26.79], [-2.91, 0.04, 43.42], [-3.92, -1.97, 43.46], [-5.93, -5.98, 41.14], [-2.91, 0.04, 41.13], [-2.91, 0.04, 38.84], [-4.92, 1.04, 38.84], [-3.92, -1.97, 36.55], [-2.91, 0.04, 36.55], [-2.91, 0.04, 34.26], [-0.91, -0.97, 34.26], [-3.92, -1.97, 31.95], [-2.91, 0.02, 32.0], [-2.89, 0.01, 29.73], [-3.93, -1.98, 29.63], [-3.94, -1.96, 27.3], [-2.83, -0.0, 27.58], [-5.93, -0.97, 43.42], [-6.93, -2.97, 43.46], [-4.91, 1.04, 41.14], [-5.92, -0.96, 41.13], [-5.93, -0.97, 38.84], [-7.93, 0.04, 38.84], [-6.93, -2.97, 36.55], [-5.93, -0.97, 36.55], [-5.93, -0.97, 34.26], [-3.92, -1.97, 34.26], [-6.96, -2.97, 31.94], [-5.95, -0.98, 31.92], [-5.96, -0.99, 29.58], [-7.02, -2.95, 29.61], [-7.06, -3.25, 27.19], [-6.01, -1.42, 26.72], [-6.92, 2.04, 43.42], [-7.93, 0.04, 43.46], [-9.94, -3.97, 41.14], [-6.91, 2.05, 41.13], [-6.92, 2.04, 38.84], [-0.91, -0.97, 38.84], [-7.93, 0.04, 36.55], [-6.92, 2.04, 36.55], [-6.92, 2.04, 34.26], [-4.92, 1.04, 34.26], [-7.93, 0.05, 31.92], [-6.91, 2.03, 31.92], [-6.88, 2.01, 29.5], [-7.93, 0.02, 29.32], [-7.95, -0.0, 26.44], [-6.52, 2.0, 26.8], [-3.93, -6.99, 43.42], [-0.91, -0.97, 43.46], [-2.92, -4.97, 41.14], [-3.93, -6.98, 41.13], [-3.94, -6.99, 38.84], [-5.94, -5.98, 38.84], [-0.91, -0.97, 36.55], [-3.94, -6.99, 36.55], [-3.94, -6.99, 34.26], [-9.95, -3.98, 34.26], [-0.89, -0.97, 31.94], [-3.92, -6.98, 32.0], [-3.91, -6.97, 29.75], [-0.83, -0.99, 29.64], [-0.79, -0.65, 26.93], [-3.9, -6.91, 27.59], [-7.94, -4.98, 43.42], [-4.92, 1.04, 43.46], [-6.93, -2.97, 41.14], [-7.94, -4.97, 41.13], [-7.94, -4.98, 38.84], [-9.95, -3.98, 38.84], [-4.92, 1.04, 36.55], [-7.94, -4.98, 36.55], [-7.94, -4.98, 34.26], [-5.94, -5.98, 34.26], [-4.92, 1.02, 31.94], [-7.96, -4.98, 32.0], [-7.97, -5.03, 29.74], [-4.94, 0.96, 29.65], [-4.6, 0.92, 26.9], [-7.97, -5.1, 27.58]], "largest_force_eV_per_A": 0.045}, "run_times": ["structure search with the learned potential PET-MAD and D3 (253 atoms): 479 s on 16 vCPUs (Intel Xeon).", "r²SCAN+rVV10 potentials and edges of a bulk crystal in our DFT code, 2 runs (2 to 5 atoms): 4 to 17 s each on 16 vCPUs (AMD EPYC, Intel Xeon).", "HSE06 band edges of a bulk crystal in our DFT code, 2 runs (2 to 5 atoms): 6 to 19 s each on 16 vCPUs (AMD EPYC, Intel Xeon).", "r²SCAN+rVV10 relaxation of a slab in our DFT code, 4 runs (125 to 253 atoms): 43 to 472 s each on 16 vCPUs (AMD EPYC).", "r²SCAN+rVV10 single point of a slab in our DFT code, 2 runs (253 atoms): 576 to 598 s each on 60 vCPUs (Intel Xeon).", "r²SCAN+rVV10 single point of a slab in our DFT code, 3 runs (125 to 128 atoms): 70 to 214 s each on 16 vCPUs (AMD EPYC, Intel Xeon).", "r²SCAN+rVV10 relaxation of a slab in our DFT code (253 atoms): 1,080 s on 16 vCPUs (AMD EPYC)."]}